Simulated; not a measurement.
{"series": "Guests on sites of P at the coherent twin boundary on (1 1 1) in zinc-blende InP", "what_changes": "the guest", "about": "These values are gathered from the members' own records, and the series may have further members that aren't given here. A pair of members is compared in the methods that have both. The methods disagree on it if two put it in opposite orders, each by more than any stated margin, and it's otherwise too close to tell if one is within that margin. Signs are counted likewise. A percentage is null where the mean size is within the margin. Agreement between methods doesn't show that they're right.", "quantities": [{"quantity": "the segregation energy on the site nearest the fault's middle, in eV", "methods_and_checks": [{"for": ["a vacancy of P, at a charge of +1", "O on a site of P, at a charge of +1", "S on a site of P, at a charge of +1", "Se on a site of P, at a charge of +1", "Te on a site of P, at a charge of +1"], "about": "Each energy is against a site far from the fault, and is negative where the fault binds the guest. The fault is polar: in r²SCAN an electron's potential energy steps by +0.015 eV across it, as the height rises towards the cation face. So a positive guest lies 0.015 eV higher anywhere below the fault, until free carriers screen the step. Its energies are shifted to count from the crystal on the other side, with the repeated cell's own field taken out. Every method takes r²SCAN's step, so they agree more than they otherwise would. r²SCAN relaxed a member in VASP 6.6.1, with plane waves and PAW, and any other functional is a single point on that structure, scaled to its own volume but for HSE06, which had one k-point and adds r²SCAN's change from that to its mesh. No segregation energy has been checked against a measurement. Any checks and tests that are quoted were made in another program, our DFT code, on like cells. On 33 cases in semiconductors, the two programs' segregation energies differed on average by 0.005 eV (2%) in r²SCAN and 0.004 (2%) in HSE06, and at most by 0.04 of 1.5 eV."}, {"for": ["C on a site of P, at a charge of −1", "Si on a site of P, at a charge of −1", "Ge on a site of P, at a charge of −1", "Sn on a site of P, at a charge of −1"], "about": "Each energy is against a site far from the fault, and is negative where the fault binds the guest. The fault is polar: in r²SCAN an electron's potential energy steps by +0.015 eV across it, as the height rises towards the cation face. So a negative guest lies 0.015 eV higher anywhere above the fault, until free carriers screen the step. Its energies are shifted to count from the crystal on the other side, with the repeated cell's own field taken out. Every method takes r²SCAN's step, so they agree more than they otherwise would. r²SCAN relaxed a member in VASP 6.6.1, with plane waves and PAW, and any other functional is a single point on that structure, scaled to its own volume but for HSE06, which had one k-point and adds r²SCAN's change from that to its mesh. No segregation energy has been checked against a measurement. Any checks and tests that are quoted were made in another program, our DFT code, on like cells. On 33 cases in semiconductors, the two programs' segregation energies differed on average by 0.005 eV (2%) in r²SCAN and 0.004 (2%) in HSE06, and at most by 0.04 of 1.5 eV."}, {"for": ["N on a site of P, neutral", "As on a site of P, neutral", "Sb on a site of P, neutral", "Bi on a site of P, neutral"], "about": "Each energy is against a site far from the fault, and is negative where the fault binds the guest. r²SCAN relaxed a member in VASP 6.6.1, with plane waves and PAW, and any other functional is a single point on that structure, scaled to its own volume but for HSE06, which had one k-point and adds r²SCAN's change from that to its mesh. No segregation energy has been checked against a measurement. Any checks and tests that are quoted were made in another program, our DFT code, on like cells. On 33 cases in semiconductors, the two programs' segregation energies differed on average by 0.005 eV (2%) in r²SCAN and 0.004 (2%) in HSE06, and at most by 0.04 of 1.5 eV."}], "members": [{"member": "a vacancy of P, at a charge of +1", "r2SCAN": -0.02, "HSE06": -0.02, "PBEsol": -0.027}, {"member": "C on a site of P, at a charge of −1", "r2SCAN": 0.026, "HSE06": 0.021, "PBEsol": 0.023}, {"member": "N on a site of P, neutral", "r2SCAN": -0.01, "HSE06": -0.016, "PBEsol": -0.013}, {"member": "O on a site of P, at a charge of +1", "r2SCAN": -0.027, "HSE06": -0.031, "PBEsol": -0.033}, {"member": "Si on a site of P, at a charge of −1", "r2SCAN": 0.022, "HSE06": 0.022, "PBEsol": 0.023}, {"member": "S on a site of P, at a charge of +1", "r2SCAN": -0.011, "HSE06": -0.009, "PBEsol": -0.012}, {"member": "Ge on a site of P, at a charge of −1", "r2SCAN": 0.02, "HSE06": 0.02, "PBEsol": 0.021}, {"member": "As on a site of P, neutral", "r2SCAN": -0.001, "HSE06": 0.0, "PBEsol": 0.0}, {"member": "Se on a site of P, at a charge of +1", "r2SCAN": -0.009, "HSE06": -0.006, "PBEsol": -0.009}, {"member": "Sn on a site of P, at a charge of −1", "r2SCAN": 0.01, "HSE06": 0.012, "PBEsol": 0.011}, {"member": "Sb on a site of P, neutral", "r2SCAN": -0.004, "HSE06": -0.002, "PBEsol": -0.003}, {"member": "Te on a site of P, at a charge of +1", "r2SCAN": -0.007, "HSE06": -0.004, "PBEsol": -0.007}, {"member": "Bi on a site of P, neutral", "r2SCAN": -0.009, "HSE06": -0.006, "PBEsol": -0.008}], "agreement": {"margin": 0.01, "all methods": {"on_each_member's_sign": {"agree": 5, "disagree": 0, "too_close_to_tell": 8}, "on_each_pair's_order": {"agree": 48, "disagree": 0, "too_close_to_tell": 30}}, "HSE06 against r2SCAN": {"on_each_member's_sign": {"agree": 5, "disagree": 0, "too_close_to_tell": 8}, "on_each_pair's_order": {"agree": 48, "disagree": 0, "too_close_to_tell": 30}, "mean_difference": 7.69e-05, "mean_absolute_difference_as_percent_of_the_mean_size": 17.6, "mean_absolute_difference_in_changes_between_members_as_percent_of_their_mean_size": 18.3}, "PBEsol against r2SCAN": {"on_each_member's_sign": {"agree": 6, "disagree": 0, "too_close_to_tell": 7}, "on_each_pair's_order": {"agree": 50, "disagree": 0, "too_close_to_tell": 28}, "mean_difference": -0.00108, "mean_absolute_difference_as_percent_of_the_mean_size": 14.8, "mean_absolute_difference_in_changes_between_members_as_percent_of_their_mean_size": 15.8}}}, {"quantity": "the segregation energy on the next site, 2.1 Å from the fault's middle, in eV", "methods_and_checks": [{"for": ["a vacancy of P, at a charge of +1", "O on a site of P, at a charge of +1", "S on a site of P, at a charge of +1", "Se on a site of P, at a charge of +1", "Te on a site of P, at a charge of +1"], "about": "Each energy is against a site far from the fault, and is negative where the fault binds the guest. The fault is polar: in r²SCAN an electron's potential energy steps by +0.015 eV across it, as the height rises towards the cation face. So a positive guest lies 0.015 eV higher anywhere below the fault, until free carriers screen the step. Its energies are shifted to count from the crystal on the other side, with the repeated cell's own field taken out. Every method takes r²SCAN's step, so they agree more than they otherwise would. r²SCAN relaxed a member in VASP 6.6.1, with plane waves and PAW, and any other functional is a single point on that structure, scaled to its own volume but for HSE06, which had one k-point and adds r²SCAN's change from that to its mesh. No segregation energy has been checked against a measurement. Any checks and tests that are quoted were made in another program, our DFT code, on like cells. On 33 cases in semiconductors, the two programs' segregation energies differed on average by 0.005 eV (2%) in r²SCAN and 0.004 (2%) in HSE06, and at most by 0.04 of 1.5 eV."}, {"for": ["C on a site of P, at a charge of −1", "Si on a site of P, at a charge of −1", "Ge on a site of P, at a charge of −1", "Sn on a site of P, at a charge of −1"], "about": "Each energy is against a site far from the fault, and is negative where the fault binds the guest. The fault is polar: in r²SCAN an electron's potential energy steps by +0.015 eV across it, as the height rises towards the cation face. So a negative guest lies 0.015 eV higher anywhere above the fault, until free carriers screen the step. Its energies are shifted to count from the crystal on the other side, with the repeated cell's own field taken out. Every method takes r²SCAN's step, so they agree more than they otherwise would. r²SCAN relaxed a member in VASP 6.6.1, with plane waves and PAW, and any other functional is a single point on that structure, scaled to its own volume but for HSE06, which had one k-point and adds r²SCAN's change from that to its mesh. No segregation energy has been checked against a measurement. Any checks and tests that are quoted were made in another program, our DFT code, on like cells. On 33 cases in semiconductors, the two programs' segregation energies differed on average by 0.005 eV (2%) in r²SCAN and 0.004 (2%) in HSE06, and at most by 0.04 of 1.5 eV."}, {"for": ["N on a site of P, neutral", "As on a site of P, neutral", "Sb on a site of P, neutral", "Bi on a site of P, neutral"], "about": "Each energy is against a site far from the fault, and is negative where the fault binds the guest. r²SCAN relaxed a member in VASP 6.6.1, with plane waves and PAW, and any other functional is a single point on that structure, scaled to its own volume but for HSE06, which had one k-point and adds r²SCAN's change from that to its mesh. No segregation energy has been checked against a measurement. Any checks and tests that are quoted were made in another program, our DFT code, on like cells. On 33 cases in semiconductors, the two programs' segregation energies differed on average by 0.005 eV (2%) in r²SCAN and 0.004 (2%) in HSE06, and at most by 0.04 of 1.5 eV."}], "members": [{"member": "a vacancy of P, at a charge of +1", "r2SCAN": 0.001, "HSE06": -0.001, "PBEsol": -0.001}, {"member": "C on a site of P, at a charge of −1", "r2SCAN": 0.011, "HSE06": 0.009, "PBEsol": 0.012}, {"member": "N on a site of P, neutral", "r2SCAN": 0.008, "HSE06": 0.007, "PBEsol": 0.009}, {"member": "O on a site of P, at a charge of +1", "r2SCAN": 0.024, "HSE06": 0.024, "PBEsol": 0.025}, {"member": "Si on a site of P, at a charge of −1", "r2SCAN": 0.007, "HSE06": 0.005, "PBEsol": 0.006}, {"member": "S on a site of P, at a charge of +1", "r2SCAN": 0.014, "HSE06": 0.015, "PBEsol": 0.014}, {"member": "Ge on a site of P, at a charge of −1", "r2SCAN": 0.008, "HSE06": 0.007, "PBEsol": 0.009}, {"member": "As on a site of P, neutral", "r2SCAN": 0.001, "HSE06": 0.001, "PBEsol": 0.001}, {"member": "Se on a site of P, at a charge of +1", "r2SCAN": 0.014, "HSE06": 0.015, "PBEsol": 0.014}, {"member": "Sn on a site of P, at a charge of −1", "r2SCAN": 0.006, "HSE06": 0.005, "PBEsol": 0.006}, {"member": "Sb on a site of P, neutral", "r2SCAN": -0.001, "HSE06": -0.001, "PBEsol": -0.002}, {"member": "Te on a site of P, at a charge of +1", "r2SCAN": 0.01, "HSE06": 0.012, "PBEsol": 0.009}, {"member": "Bi on a site of P, neutral", "r2SCAN": 0.001, "HSE06": 0.001, "PBEsol": 0.0}], "agreement": {"margin": 0.01, "all methods": {"on_each_member's_sign": {"agree": 3, "disagree": 0, "too_close_to_tell": 10}, "on_each_pair's_order": {"agree": 19, "disagree": 0, "too_close_to_tell": 59}}, "HSE06 against r2SCAN": {"on_each_member's_sign": {"agree": 3, "disagree": 0, "too_close_to_tell": 10}, "on_each_pair's_order": {"agree": 19, "disagree": 0, "too_close_to_tell": 59}, "mean_difference": -0.000385, "mean_absolute_difference_as_percent_of_the_mean_size": null, "mean_absolute_difference_in_changes_between_members_as_percent_of_their_mean_size": null}, "PBEsol against r2SCAN": {"on_each_member's_sign": {"agree": 4, "disagree": 0, "too_close_to_tell": 9}, "on_each_pair's_order": {"agree": 20, "disagree": 0, "too_close_to_tell": 58}, "mean_difference": -0.000154, "mean_absolute_difference_as_percent_of_the_mean_size": null, "mean_absolute_difference_in_changes_between_members_as_percent_of_their_mean_size": null}}}]}